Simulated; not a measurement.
{"title": "Diffusion of Li through Ta₂N, as an interstitial", "series": ["Guests in Ta₂N, between the sites", "Li in conducting nitrides, between the sites"], "method": "Plane-wave PAW DFT in our DFT code, in a neutral periodic cell of the ideal crystal, of fixed size, at 0 K, with no zero-point energy or spin–orbit coupling. The learned potential PET-OMat-S 1.0 proposed starting structures, and gives none of the values. r²SCAN relaxed them with quicker settings: a 2×2×2 k-mesh, a smearing of 0.2 eV, coarser grids, larger cores for a host's late metals, and plane waves that fade out around 390 eV. r²SCAN's energies are single points at those structures, on a 6×6×6 mesh (interpolated from a coarser one) with that cutoff at 510 eV and a search for lower electronic and magnetic states, and are extrapolated from a smearing of 0.1 eV to none. PBEsol, RPBE and optB86b-vdW gave single points on the coarse mesh, with spin only where r²SCAN has moments and with those structures stretched to each one's own lattice, and take r²SCAN's correction for the mesh. Tantalum has 13 valence electrons.", "search": "The potential found 9 forms and tried 47 paths between them. r²SCAN then made 13 relaxations, screened the saddles that could matter by single points, and made 6 climbing-image elastic bands, from bent starts. No saddle's vibrations were calculated. The search lets the guest push out a host atom that stays near, but adds no other defect to the ideal crystal. This is diffusion through the perfect lattice, while in a real film grain boundaries are often much faster.", "definitions": "The migration barrier is the highest saddle of the lowest path found on which the guest can travel without end, over the defect's lowest form. The highest saddle over the guest's own element is the solution energy plus the barrier. The guest comes from body-centred cubic Li. A relaxation volume is by how much the defect would swell the crystal at a fixed shape (which the bulk modulus also assumes), and directions are on the conventional cell's three axes.", "known_errors": "Interstitials' barriers in compounds haven't been checked against measurements. In tests, a final mesh 1.6 times as dense moved 9 barriers by 0.01 eV on average (0.4% of their size, and 0.03 eV at most), and 21 vacancies' formation energies by 0.03 eV on average (1.4% of their size, and 0.13 eV at most). Cells of twice the size moved 14 barriers by 0.09 eV on average (3.0% of their size, and 0.39 eV at most), and 12 vacancies' formation energies by 0.07 eV on average (2.3% of their size, and 0.29 eV at most). VASP in our DFT code's place moved 7 barriers by 0.01 eV on average (0.3% of their size, and 0.02 eV at most), and 4 vacancies' formation energies by 0.01 eV on average (0.3% of their size, and 0.02 eV at most). The search can miss a lower path or form. Of 53 routes that a test searched again, twice as hard and with other potentials, 4 ended with a saddle or a resting form over 0.1 eV lower, and 2 with one that much higher, by up to 23% of the barrier. ", "host": {"name": "Ta₂N", "structure": "ε-Fe₂N type, a hexagonal metal with half its octahedral holes filled", "space_group": "P-31m (162)", "r²SCAN lattice constants, Å": [5.29, 5.29, 4.931], "r²SCAN bulk modulus, GPa": 298, "supercell": "108 sites, at least 11.67 Å from their images", "formation energy, eV per atom": {"r²SCAN": -1.03, "PBEsol": -1.06, "RPBE": -0.78, "optB86b-vdW": -1.03}, "r²SCAN mean Bader charges, e": {"Ta": 0.93, "N": -1.86}, "r²SCAN chemical potentials, in eV from the pure elements'": {"Ta-rich": {"Ta": 0.0, "N": -3.09}, "N-rich": {"Ta": -1.54, "N": 0.0}}}, "values": {"migration barrier, eV": {"r²SCAN": 1.65, "PBEsol": 1.6, "RPBE": 1.56, "optB86b-vdW": 1.59}, "solution energy, eV": {"r²SCAN": 4.17, "PBEsol": 4.08, "RPBE": 4.1, "optB86b-vdW": 3.99}, "highest saddle over the guest's own element, eV": {"r²SCAN": 5.82, "PBEsol": 5.68, "RPBE": 5.65, "optB86b-vdW": 5.58}, "directions": "That barrier is for travel within the (0 0 1) plane or any equivalent.", "migration barrier in all three dimensions, eV": {"r²SCAN": 1.72, "PBEsol": 1.81, "RPBE": 1.65, "optB86b-vdW": 1.75}, "agreement": "r²SCAN, PBEsol, RPBE and optB86b-vdW put the migration barrier from 1.56 to 1.65 eV, a spread of 5% of r²SCAN's value."}, "rates": {"about": "Each is log₁₀ of a rate in s⁻¹, as ν exp(−E/kT) with that functional's energy. ν is 11 THz, the frequency in a sine-shaped well of the limiting hop's r²SCAN height, length and mass. That leaves out the entropy and the number of equivalent hops, which can add two or more decades, and an error of 0.1 eV is 0.75 decades at 400 °C.", "one interstitial's passages over the highest saddle": {"100 °C": {"r²SCAN": -9.3, "PBEsol": -8.6, "RPBE": -8.0, "optB86b-vdW": -8.4}, "400 °C": {"r²SCAN": 0.7, "PBEsol": 1.1, "RPBE": 1.4, "optB86b-vdW": 1.1}, "800 °C": {"r²SCAN": 5.3, "PBEsol": 5.5, "RPBE": 5.7, "optB86b-vdW": 5.6}}}, "the lowest form, in r²SCAN": {"form": "The guest lies off the sites, 2.05 Å from the nearest.", "guest's nearest atoms' distances, Å": {"N": [2.18, 2.69], "Ta": [2.23, 2.23, 2.23, 2.38, 2.38, 2.38]}, "guest's Bader charge, e": 0.73, "guest's Bader volume, Å³": 2.2, "guest's moment, μB": 0.0, "relaxation volume, Å³": 6.5, "atoms around the guest (x y z from it, Å)": "N 0.00 0.00 2.18; Ta -1.92 0.00 1.13; Ta 0.96 -1.66 1.13; Ta 0.96 1.66 1.13; Ta -0.92 -1.59 -1.51; Ta 1.83 0.00 -1.51; Ta -0.92 1.59 -1.51; N 0.00 0.00 -2.69; N 0.01 -3.07 -0.21; N 2.66 -1.54 -0.21; N 2.65 1.54 -0.21; N -2.66 1.53 -0.21; N -2.66 -1.53 -0.21; N 0.01 3.07 -0.21"}, "the highest saddle, in r²SCAN": {"on a hop in which": "the guest moves 3.05 Å", "guest's nearest atoms' distances, Å": {"Ta": [2.04, 2.04, 2.6, 2.6, 2.6, 2.6], "N": [2.65]}, "guest's Bader charge, e": 0.73, "guest's Bader volume, Å³": 2.4, "guest's moment, μB": 0.0, "relaxation volume, Å³": 9.2, "atoms around the guest (x y z from it, Å)": "Ta 1.20 0.00 -1.65; Ta -1.21 0.00 1.65; Ta 1.74 -1.50 1.21; Ta 1.74 1.50 1.21; Ta -1.75 -1.50 -1.21; Ta -1.75 1.50 -1.21; N 2.65 0.00 -0.02; N -2.66 0.00 0.02; N -0.03 -1.54 2.55; N -0.03 1.54 2.55; N 0.01 -1.54 -2.55; N 0.01 1.54 -2.55; Ta 0.87 -3.01 -1.23; Ta 0.87 3.01 -1.23; Ta -0.89 -3.01 1.23; Ta -0.89 3.01 1.23"}, "path": {"about": "Energies here are r²SCAN's with the quicker settings, over form A, which is the lowest with the final ones. These hops can be repeated without end, and each round advances the guest by 2.65 Å along [0 1 0] on average.", "forms": {"A": {"energy, eV": 0.0, "form": "The guest lies off the sites, 2.05 Å from the nearest."}, "B": {"energy, eV": 0.05, "form": "The guest lies off the sites, 2.02 Å from the nearest."}}, "hops": [{"from": "B", "to": "B", "in which": "the guest moves 3.05 Å", "top, eV": 1.59}]}, "run_times": ["r²SCAN relaxation of the perfect supercell, in our DFT code (108 atoms): 62 s on 16 vCPUs (AMD EPYC).", "r²SCAN single points at the full cutoff, on the fine mesh with a search for lower electronic states, and on the coarse mesh, in our DFT code, 5 runs (108 to 109 atoms): 356 to 905 s each on 32 vCPUs (AMD EPYC, AMD EPYC 9755, Intel Xeon).", "single points in PBEsol, RPBE, optB86b-vdW, in our DFT code, 2 runs (108 to 109 atoms): 112 to 2,103 s each on 8 vCPUs (AMD EPYC, Intel Xeon).", "relaxations of a reference crystal or molecule in each functional, in our DFT code, 8 runs (1 to 9 atoms): 4 to 60 s each on 8 vCPUs (AMD EPYC).", "a search for forms and paths with the learned potential PET-OMat-S 1.0, which only proposes structures (109 atoms): 635 s on 8 vCPUs (AMD EPYC).", "a stretch of the search for the lowest path, which is many r²SCAN relaxations and elastic bands, in our DFT code, 2 runs (109 atoms): 1,318 to 3,254 s each on 16 vCPUs (AMD EPYC, Intel Xeon)."]}